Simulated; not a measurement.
{"material": "F-43m CdTe(110) on C2/c ZrMo₂O₈(001)", "family": "junctions of semiconductors and insulators", "design": {"substrate": "ZrMo2O8", "film": "CdTe", "fit": 1}, "method": "One abrupt interface between two stoichiometric slabs in vacuum, at 0 K, with the film strained to the substrate. Indices are on the axes of each space group's standard setting. Each crystal was relaxed beforehand in r²SCAN+rVV10 in VASP. The learned potential PET-MAD ranked its faces and endings, and with D3 chose the arrangement, and but for magnetic metals and some other magnets set the film's thinning and inner displacements and each slab's far face, which DFT holds as they are. r²SCAN+rVV10 in our DFT code (PAW, 480 eV, dipole correction) relaxed up to 6 Å on each side of the interface, and the same atoms of each slab alone, for up to three pairs of endings. The values are those of the pair with the highest work of separation less the cost of its two cuts, which is the potential's less what the bare slabs gain in DFT. Band edges are those of the unstrained bulk crystals in HSE06, plus any spin–orbit shift from r²SCAN in VASP, lined up by the atoms' potentials in each slab's middle, and followed to the interface along any field there.", "check_against_measurements": {"summary": "The valence offsets were compared with published measurements on 103 pairs, whatever face was measured, and the conduction offsets on 40, many of them derived from measured gaps. They were 0.91 and 0.93 eV off (root mean square). Half of the valence offsets were within 0.38 eV, but 19 missed by over 1 eV, and the worst by 3.9 eV. Sorted afterwards, those with a face that is said to be made neutral by a partly filled plane, or with a warning of a field, did no better than predicting no change, and those with a gap of over 6 eV were about 1.2 eV off. The work and the dipole are unchecked. About a fifth of the library was added after this comparison: most of its magnets, ordered alloys and semimetals, every crystal of over 24 atoms, and those with Pr, Nd or a noble gas.", "properties": {"valence offset": {"bar": "missed, with a mean error in a change of 0.92 eV, against a bar of 0.35 and 1.76 for predicting no change", "least_change_taken_as_resolved": "0.95 eV"}, "conduction offset": {"bar": "missed, with a mean error in a change of 0.70 eV, against a bar of 0.35 and 1.42 for predicting no change", "least_change_taken_as_resolved": "0.95 eV"}}}, "known_limit": "Our DFT code often warns that a k-mesh, which is shifted off Γ, lacks the crystal's symmetry. For 107 bulk crystals with that warning, the HSE06 gaps were within 0.1 eV of VASP's. Its effect on the slabs is untested.", "warnings": ["Nothing tests how far the two crystals would react in time, or whether this interface could be grown. Other faces, endings or oxygen contents can give very different values."], "caution": "Some of these results are doubtful; see the notes after them.", "substrate": {"formula": "ZrMo2O8", "space_group": "C2/c", "lattice_lengths_A": [11.479, 7.852, 7.46], "face": "(001)", "cells_in_the_ending": 1, "outer_planes_before_relaxing": "O₂, O₂ at 0.8 Å, ZrMo₂ at 1.2 Å, O₂ at 1.6 Å", "on_the_relaxed_bare_face": "each element's outermost atom lies at a depth of 0.0 Å for O, 1.2 Å for Zr and 1.2 Å for Mo", "hse06_gap_eV": 4.33, "r2scan_rvv10_gap_without_spin_orbit_coupling_eV": 3.3, "spin_orbit_coupling_included": true, "bare_ionisation_energy_eV": 9.1, "bare_electron_affinity_eV": 4.77}, "film": {"formula": "CdTe", "space_group": "F-43m", "lattice_lengths_A": [6.527, 6.527, 6.527], "face": "(110)", "cells_in_the_ending": 1, "outer_planes_before_relaxing": "CdTe, CdTe at 2.3 Å", "on_the_relaxed_bare_face": "each element's outermost atom lies at a depth of 0.0 Å for Te and 0.8 Å for Cd", "note": "The lattice lengths are the unstrained crystal's, and the bare levels the strained film's.", "hse06_gap_eV": 1.29, "r2scan_rvv10_gap_without_spin_orbit_coupling_eV": 1.17, "spin_orbit_coupling_included": true, "bare_ionisation_energy_eV": 5.44, "bare_electron_affinity_eV": 4.15}, "fit": "3 cells of CdTe(110) on 2 of ZrMo₂O₈(001), with [1-1-2] along [010], in 90.1 Å² and 192 atoms; the film is strained by +1.5% and −1.8% in the plane and +0.4% along its normal", "values": {"valence_offset_eV": 3.03, "conduction_offset_eV": -0.01, "work_of_separation_J_per_m2": 0.36, "shortest_distance_across_A": 2.27, "interface_dipole_eV": -0.62, "alignment": "between types I and II, as the two conduction edges are nearly level"}, "standard_errors": {}, "definitions": {"valence_offset_eV": "The film's valence edge less the substrate's.", "conduction_offset_eV": "The film's conduction edge less the substrate's.", "work_of_separation_J_per_m2": "The energy to part the interface into two relaxed slabs, with the film still strained.", "shortest_distance_across_A": "The shortest distance between an atom of the substrate and one of the film.", "interface_dipole_eV": "How far joining raises the film's levels against the substrate's, from where a common vacuum level puts them."}, "search": ["the learned potential PET-MAD, with D3's dispersion, relaxed 32 placings, and has a work of separation of 0.40 J/m² for this one", "ZrMo₂O₈ ends, before relaxing and in one cell of its face, in O₂, O₂ at 0.8 Å, ZrMo₂ at 1.2 Å, O₂ at 1.6 Å", "CdTe ends, before relaxing and in one cell of its face, in CdTe, CdTe at 2.3 Å"], "other_endings": [], "bonding": "shortest distance across 2.27 Å (Cd–O, the film's atom first); contacts within 1.17 times their covalent radii and 0.7 Å of both atoms' shortest: Cd–O 3.3 per nm² at 2.27–2.36 Å, Te–Mo 1.1 per nm² at 2.98 Å, Te–Zr 2.2 per nm² at 3.30–3.33 Å", "structure": {"cell_A": [[-4.434, 6.481, 0.0], [-9.474, -6.481, 0.0], [0.0, 0.0, 56.0]], "symbols": "O O O O Mo Zr Mo O O O O O O O O Mo Zr Mo O O O O O O O O Mo Zr Mo O O O O O O O O Mo Zr Mo O O O O O O O O Mo Zr Mo O O O O O O O O Mo Zr Mo O O O O O O O O Mo Zr Mo O O O O O O O O Mo Zr Mo O O O O O O O O Mo Zr Mo O O O O O O O O Mo Zr Mo O O O O O O O O Mo Zr Mo O O O O O O O O Mo Zr Mo O O O O Cd Te Cd Te Cd Te Cd Te Cd Te Cd Te Cd Te Cd Te Cd Te Cd Te Cd Te Cd Te Cd Te Cd Te Cd Te Cd Te Cd Te Cd Te Cd Te Cd Te Cd Te Cd Te Cd Te Cd Te Cd Te Cd Te Cd Te Cd Te Cd Te Cd Te", "substrate_atoms": 132, "positions_from_the_learned_potential_A": [[-2.48, 0.0, 7.46], [-9.35, -5.0, 7.63], [-10.57, -2.64, 8.42], [-5.38, 4.08, 8.25], [-3.75, -0.07, 8.71], [-7.48, -0.34, 8.7], [-9.19, -3.58, 8.73], [-12.39, -0.73, 8.44], [-4.15, 1.54, 9.09], [-9.34, -0.54, 9.9], [-9.82, -5.16, 9.95], [-9.03, -3.11, 10.68], [-4.53, 5.29, 10.72], [-2.98, 3.04, 11.32], [-11.22, -1.02, 11.51], [-9.79, -4.66, 11.84], [-9.12, -1.35, 11.87], [-3.26, 4.6, 11.88], [-1.68, 0.74, 12.14], [-5.96, 0.94, 12.44], [-9.96, -3.15, 12.93], [-4.95, 4.55, 13.04], [-12.24, -2.04, 13.82], [-9.75, -0.82, 13.93], [-4.27, 1.52, 14.48], [-1.58, 1.75, 14.75], [-4.47, 4.36, 14.96], [-10.59, -2.68, 15.0], [-2.94, 0.65, 15.05], [-8.51, -2.99, 15.26], [-7.32, -0.57, 15.53], [-3.15, 3.69, 16.08], [-10.58, -0.91, 16.19], [-2.94, 1.17, 16.97], [-10.37, -3.43, 17.08], [-6.2, 0.83, 17.63], [-5.01, 3.25, 17.9], [-10.58, -0.39, 18.11], [-2.93, 2.94, 18.16], [-9.05, -4.1, 18.21], [-11.95, -1.49, 18.41], [-9.26, -1.26, 18.69], [-3.77, 1.09, 19.24], [-10.76, -4.18, 19.35], [-6.05, 2.19, 20.12], [-3.56, 3.41, 20.24], [-7.44, -0.66, 20.75], [-11.79, -0.49, 21.11], [-10.31, -4.37, 21.24], [-4.4, 1.59, 21.28], [-3.69, 4.91, 21.34], [-2.3, 1.18, 21.56], [-10.71, -2.85, 21.86], [-8.98, -5.01, 22.4], [-4.38, 3.36, 22.51], [-3.82, 5.47, 23.24], [-4.1, 0.86, 23.39], [-8.97, -1.3, 23.16], [-1.34, 1.03, 24.54], [-4.36, 3.9, 24.44], [-6.22, 0.68, 24.4], [-3.02, 0.27, 24.72], [-5.67, 2.76, 24.82], [-2.98, 3.09, 24.97], [-4.36, 5.38, 25.57], [-4.68, 0.08, 25.68], [-9.43, 0.0, 7.46], [-6.83, 1.48, 7.63], [-8.05, 3.84, 8.42], [-7.9, -2.4, 8.25], [-10.7, -0.07, 8.71], [-0.53, -0.34, 8.7], [-6.67, 2.9, 8.73], [-5.44, -0.73, 8.44], [-11.1, 1.54, 9.09], [-2.38, -0.54, 9.9], [-7.3, 1.32, 9.95], [-6.51, 3.37, 10.68], [-7.06, -1.19, 10.72], [-5.5, -3.44, 11.32], [-4.27, -1.02, 11.51], [-7.27, 1.82, 11.84], [-2.17, -1.35, 11.87], [-5.78, -1.88, 11.88], [-8.64, 0.74, 12.14], [-8.48, -5.54, 12.44], [-7.44, 3.33, 12.93], [-7.47, -1.93, 13.04], [-5.29, -2.04, 13.82], [-2.79, -0.82, 13.93], [-11.22, 1.52, 14.48], [-8.53, 1.75, 14.75], [-6.99, -2.12, 14.96], [-8.07, 3.8, 15.0], [-9.89, 0.65, 15.05], [-5.99, 3.49, 15.26], [-4.8, 5.92, 15.53], [-5.67, -2.79, 16.08], [-3.63, -0.91, 16.19], [-9.89, 1.17, 16.97], [-7.85, 3.05, 17.08], [-8.72, -5.65, 17.63], [-7.53, -3.23, 17.9], [-3.63, -0.39, 18.11], [-5.46, -3.54, 18.16], [-6.53, 2.38, 18.21], [-4.99, -1.49, 18.41], [-2.3, -1.26, 18.69], [-10.73, 1.09, 19.24], [-8.24, 2.3, 19.35], [-8.57, -4.29, 20.12], [-6.08, -3.07, 20.24], [-4.97, 5.79, 20.7], [-4.77, -0.51, 21.06], [-7.75, 2.09, 21.26], [-11.37, 1.6, 21.31], [-6.16, -1.57, 21.35], [-9.28, 1.22, 21.64], [-8.03, 3.63, 21.87], [-6.4, 1.44, 22.37], [-6.85, -3.15, 22.51], [-6.1, -1.07, 23.24], [-11.2, 0.74, 23.48], [-2.63, -1.33, 24.4], [-8.27, 1.17, 24.34], [-7.0, -2.55, 24.4], [-8.81, -5.71, 24.38], [-9.6, -0.01, 24.09], [-8.37, -3.69, 24.73], [-5.7, -3.3, 25.15], [-7.21, -1.04, 25.4], [-10.06, -0.73, 25.6], [-7.4, -3.36, 47.73], [-5.08, -2.06, 48.54], [-9.65, -0.65, 46.11], [-11.95, 0.98, 45.98], [-7.42, -3.83, 43.71], [-5.09, -2.21, 43.71], [-5.0, -0.59, 41.4], [-11.94, 1.03, 41.4], [-7.42, -3.83, 39.08], [-5.09, -2.21, 39.08], [-9.63, -0.59, 36.77], [-11.94, 1.03, 36.77], [-7.42, -3.83, 34.45], [-5.09, -2.21, 34.45], [-9.63, -0.59, 32.13], [-11.94, 1.03, 32.13], [-7.53, -3.83, 29.79], [-5.19, -2.24, 29.88], [-9.6, -0.2, 27.74], [-12.02, 1.17, 27.44], [-2.56, 3.12, 47.73], [-9.71, -2.06, 48.54], [-4.81, 5.83, 46.11], [-2.68, 0.98, 45.98], [-2.58, 2.65, 43.71], [-9.72, -2.21, 43.71], [-9.63, -0.59, 41.4], [-2.67, 1.03, 41.4], [-2.58, 2.65, 39.08], [-9.72, -2.21, 39.08], [-4.8, 5.9, 36.77], [-2.67, 1.03, 36.77], [-2.58, 2.65, 34.45], [-9.72, -2.21, 34.45], [-4.8, 5.9, 32.13], [-2.67, 1.03, 32.13], [-2.45, 2.59, 29.74], [-9.75, -2.12, 29.78], [-4.55, 5.83, 27.82], [-2.53, 0.71, 27.67], [-7.19, 3.12, 47.73], [-4.88, 4.42, 48.54], [-5.01, -0.65, 46.11], [-7.32, 0.98, 45.98], [-7.22, 2.65, 43.71], [-4.89, 4.28, 43.71], [-4.8, 5.9, 41.4], [-7.31, 1.03, 41.4], [-7.22, 2.65, 39.08], [-4.89, 4.28, 39.08], [-5.0, -0.59, 36.77], [-7.31, 1.03, 36.77], [-7.22, 2.65, 34.45], [-4.89, 4.28, 34.45], [-5.0, -0.59, 32.13], [-7.31, 1.03, 32.13], [-7.25, 2.73, 29.87], [-4.8, 4.11, 29.95], [-5.17, -0.27, 27.91], [-7.35, 1.36, 27.51]], "relaxed_positions_A": [[-2.48, 0.0, 7.46], [-9.35, -5.0, 7.63], [-10.57, -2.64, 8.42], [-5.38, 4.08, 8.25], [-3.75, -0.07, 8.71], [-7.48, -0.34, 8.7], [-9.19, -3.58, 8.73], [-12.39, -0.73, 8.44], [-4.15, 1.54, 9.09], [-9.34, -0.54, 9.9], [-9.82, -5.16, 9.95], [-9.03, -3.11, 10.68], [-4.53, 5.29, 10.72], [-2.98, 3.04, 11.32], [-11.22, -1.02, 11.51], [-9.79, -4.66, 11.84], [-9.12, -1.35, 11.87], [-3.26, 4.6, 11.88], [-1.68, 0.74, 12.14], [-5.96, 0.94, 12.44], [-9.96, -3.15, 12.93], [-4.95, 4.55, 13.04], [-12.24, -2.04, 13.82], [-9.75, -0.82, 13.93], [-4.27, 1.52, 14.48], [-1.58, 1.75, 14.75], [-4.47, 4.36, 14.96], [-10.59, -2.68, 15.0], [-2.94, 0.65, 15.05], [-8.51, -2.99, 15.26], [-7.32, -0.57, 15.53], [-3.15, 3.69, 16.08], [-10.58, -0.91, 16.19], [-2.94, 1.17, 16.97], [-10.37, -3.43, 17.08], [-6.2, 0.83, 17.63], [-5.01, 3.25, 17.9], [-10.58, -0.39, 18.11], [-2.93, 2.94, 18.16], [-9.05, -4.1, 18.21], [-11.95, -1.49, 18.41], [-9.26, -1.26, 18.69], [-3.77, 1.09, 19.24], [-10.76, -4.18, 19.35], [-6.05, 2.19, 20.12], [-3.56, 3.41, 20.24], [-7.45, -0.67, 20.76], [-11.8, -0.48, 21.09], [-10.3, -4.36, 21.25], [-4.38, 1.58, 21.3], [-3.71, 4.91, 21.34], [-2.3, 1.19, 21.55], [-10.71, -2.85, 21.84], [-8.98, -5.0, 22.4], [-4.41, 3.37, 22.5], [-3.83, 5.48, 23.23], [-4.11, 0.89, 23.37], [-8.96, -1.33, 23.17], [-1.33, 1.07, 24.5], [-4.39, 3.91, 24.43], [-6.21, 0.69, 24.42], [-3.01, 0.34, 24.72], [-5.72, 2.79, 24.79], [-3.04, 3.04, 24.93], [-4.34, 5.39, 25.56], [-4.67, 0.12, 25.66], [-9.43, 0.0, 7.46], [-6.83, 1.48, 7.63], [-8.05, 3.84, 8.42], [-7.9, -2.4, 8.25], [-10.7, -0.07, 8.71], [-0.53, -0.34, 8.7], [-6.67, 2.9, 8.73], [-5.44, -0.73, 8.44], [-11.1, 1.54, 9.09], [-2.38, -0.54, 9.9], [-7.3, 1.32, 9.95], [-6.51, 3.37, 10.68], [-7.06, -1.19, 10.72], [-5.5, -3.44, 11.32], [-4.27, -1.02, 11.51], [-7.27, 1.82, 11.84], [-2.17, -1.35, 11.87], [-5.78, -1.88, 11.88], [-8.64, 0.74, 12.14], [-8.48, -5.54, 12.44], [-7.44, 3.33, 12.93], [-7.47, -1.93, 13.04], [-5.29, -2.04, 13.82], [-2.79, -0.82, 13.93], [-11.22, 1.52, 14.48], [-8.53, 1.75, 14.75], [-6.99, -2.12, 14.96], [-8.07, 3.8, 15.0], [-9.89, 0.65, 15.05], [-5.99, 3.49, 15.26], [-4.8, 5.92, 15.53], [-5.67, -2.79, 16.08], [-3.63, -0.91, 16.19], [-9.89, 1.17, 16.97], [-7.85, 3.05, 17.08], [-8.72, -5.65, 17.63], [-7.53, -3.23, 17.9], [-3.63, -0.39, 18.11], [-5.46, -3.54, 18.16], [-6.53, 2.38, 18.21], [-4.99, -1.49, 18.41], [-2.3, -1.26, 18.69], [-10.73, 1.09, 19.24], [-8.24, 2.3, 19.35], [-8.57, -4.29, 20.12], [-6.08, -3.07, 20.24], [-4.99, 5.8, 20.69], [-4.78, -0.49, 21.05], [-7.75, 2.1, 21.26], [-11.36, 1.59, 21.33], [-6.16, -1.57, 21.36], [-9.28, 1.22, 21.63], [-8.06, 3.64, 21.85], [-6.41, 1.45, 22.37], [-6.84, -3.16, 22.5], [-6.11, -1.06, 23.23], [-11.19, 0.71, 23.46], [-2.61, -1.27, 24.42], [-8.26, 1.14, 24.32], [-7.0, -2.55, 24.4], [-8.8, -5.72, 24.41], [-9.6, -0.04, 24.1], [-8.36, -3.71, 24.73], [-5.68, -3.33, 25.11], [-7.18, -1.06, 25.4], [-10.06, -0.75, 25.61], [-7.37, -3.36, 47.75], [-5.05, -2.06, 48.55], [-9.62, -0.65, 46.12], [-11.93, 0.98, 45.99], [-7.39, -3.83, 43.73], [-5.06, -2.21, 43.73], [-4.97, -0.58, 41.41], [-11.91, 1.04, 41.41], [-7.39, -3.83, 39.1], [-5.06, -2.21, 39.1], [-9.61, -0.58, 36.78], [-11.91, 1.04, 36.78], [-7.39, -3.83, 34.47], [-5.06, -2.21, 34.47], [-9.61, -0.58, 32.15], [-11.91, 1.04, 32.15], [-7.49, -3.83, 29.83], [-5.16, -2.22, 29.87], [-9.55, -0.18, 27.75], [-11.99, 1.17, 27.44], [-2.53, 3.12, 47.75], [-9.69, -2.06, 48.55], [-4.78, 5.83, 46.12], [-2.66, 0.98, 45.99], [-2.55, 2.66, 43.73], [-9.7, -2.21, 43.73], [-9.61, -0.58, 41.41], [-2.64, 1.04, 41.41], [-2.55, 2.66, 39.1], [-9.7, -2.21, 39.1], [-4.77, 5.9, 36.78], [-2.64, 1.04, 36.78], [-2.55, 2.66, 34.47], [-9.7, -2.21, 34.47], [-4.77, 5.9, 32.15], [-2.64, 1.04, 32.15], [-2.41, 2.63, 29.81], [-9.7, -2.11, 29.78], [-4.55, 5.86, 27.86], [-2.5, 0.82, 27.62], [-7.17, 3.12, 47.75], [-4.85, 4.42, 48.55], [-4.99, -0.65, 46.12], [-7.29, 0.98, 45.99], [-7.19, 2.66, 43.73], [-4.86, 4.28, 43.73], [-4.77, 5.9, 41.41], [-7.28, 1.04, 41.41], [-7.19, 2.66, 39.1], [-4.86, 4.28, 39.1], [-4.97, -0.58, 36.78], [-7.28, 1.04, 36.78], [-7.19, 2.66, 34.47], [-4.86, 4.28, 34.47], [-4.97, -0.58, 32.15], [-7.28, 1.04, 32.15], [-7.25, 2.72, 29.91], [-4.79, 4.11, 29.96], [-5.13, -0.23, 27.93], [-7.31, 1.42, 27.48]], "largest_force_eV_per_A": 0.076}, "notes_on_the_results": {"warnings": ["The joined cell has rearranged, moving an atom of O in ZrMo₂O₈ by 1.7 Å, and another search could end elsewhere.", "The crystals have begun to react or mix, and the values include that. These atoms have lost at least half of their shortest bonds to their own crystal, and are bonded to the other: 1 O of ZrMo₂O₈ (from Zr to Cd)."]}, "run_times": ["structure search with the learned potential PET-MAD and D3 (192 atoms): 629 s on 16 vCPUs (Intel Xeon).", "r²SCAN+rVV10 potentials and edges of a bulk crystal in our DFT code, 2 runs (2 to 22 atoms): 4 to 9 s each on 16 vCPUs (AMD EPYC).", "HSE06 band edges of a bulk crystal in our DFT code (22 atoms): 20 s on 60 vCPUs (AMD EPYC).", "HSE06 band edges of a bulk crystal in our DFT code (2 atoms): 9 s on 16 vCPUs (AMD EPYC).", "r²SCAN+rVV10 relaxation of a slab in our DFT code, 3 runs (60 to 192 atoms): 34 to 537 s each on 16 vCPUs (AMD EPYC).", "r²SCAN+rVV10 single point of a slab in our DFT code, 3 runs (60 to 192 atoms): 62 to 343 s each on 16 vCPUs (AMD EPYC, Intel Xeon)."]}